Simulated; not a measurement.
{"formula": "Sc3TaRh12", "space_group": "P4/mmm", "property": "Bader charges", "method": {"name": "r²SCAN, with Bader's analysis of the density", "program": "our DFT code", "known_error": "In our tests on over 100 crystals, our DFT code's and VASP's mean charges of an element differed by 0.01 e in the median, and by about 0.3 e at most, in perchlorates, where our DFT code's match a calculation with all the electrons."}, "notes": ["Sites are numbered by element in the order of the structure's list, and are given only where an element's atoms differ by 0.05 e or more.", "A Bader charge is not an oxidation state: in a salt it's usually smaller, and in an alloy it also counts how the atoms share the space.", "Our own script averages the atoms' charges, and gives any maximum of the density on a bond between two like atoms of a non-metal or metalloid to those atoms.", "Electrons between the atoms, as in an electride, count as an atom's unless the density has a maximum there.", "The values leave out spin–orbit coupling."], "values": {"mean_charges_e": {"Sc": 1.61, "Ta": 1.62, "Rh": -0.54}, "charges_of_unlike_sites_e": {"Rh1": -0.54, "Rh2": -0.47, "Rh3": -0.57, "Rh4": -0.53, "Rh5": -0.54}, "mean_basin_volumes_Å3": {"Sc": 9.2, "Ta": 11.9, "Rh": 16.3}}, "structure": {"cell": {"a": 3.887, "c": 15.576}, "sites": [["Sc", "1a", 0, 0, 0], ["Sc", "2g", 0, 0, 0.2513], ["Ta", "1b", 0, 0, 0.5], ["Rh", "1c", 0.5, 0.5, 0], ["Rh", "1d", 0.5, 0.5, 0.5], ["Rh", "2h", 0.5, 0.5, 0.2507], ["Rh", "4i", 0, 0.5, 0.1254], ["Rh", "4i", 0, 0.5, 0.3792]], "relaxed_in": "r²SCAN", "starting_structure": "a guess, made by putting other elements into another crystal's structure, and relaxing or resizing it with learned potentials"}, "ground_state": {"method": "r²SCAN", "program": "our DFT code", "energy_above_hull_meV_per_atom": 9, "magnetic_order": "none"}, "run_times": {"this_property": ["Our DFT code, r²SCAN single point with Bader charges (16 atoms, 864 k-points): 37 s on 16 vCPUs (Intel Xeon)."]}}